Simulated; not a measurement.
{"material": "Cmc2₁ Si₂N₂O(110) on P4/mmm Ca₃BN₃(110)", "family": "junctions of semiconductors and insulators", "design": {"substrate": "Ca3BN3", "film": "Si2N2O", "fit": 1}, "method": "One abrupt interface between two stoichiometric slabs in vacuum, at 0 K, with the film strained to the substrate. Indices are on the axes of each space group's standard setting. Each crystal was relaxed beforehand in r²SCAN+rVV10 in VASP. The learned potential PET-MAD ranked its faces and endings, and with D3 chose the arrangement, and but for magnetic metals and some other magnets set the film's thinning and inner displacements and each slab's far face, which DFT holds as they are. r²SCAN+rVV10 in our DFT code (PAW, 480 eV, dipole correction) relaxed up to 6 Å on each side of the interface, and the same atoms of each slab alone, for up to three pairs of endings. The values are those of the pair with the highest work of separation less the cost of its two cuts, which is the potential's less what the bare slabs gain in DFT. Band edges are those of the unstrained bulk crystals in HSE06, plus any spin–orbit shift from r²SCAN in VASP, lined up by the atoms' potentials in each slab's middle, and followed to the interface along any field there.", "check_against_measurements": {"summary": "The valence offsets were compared with published measurements on 103 pairs, whatever face was measured, and the conduction offsets on 40, many of them derived from measured gaps. They were 0.91 and 0.93 eV off (root mean square). Half of the valence offsets were within 0.38 eV, but 19 missed by over 1 eV, and the worst by 3.9 eV. Sorted afterwards, those with a face that is said to be made neutral by a partly filled plane, or with a warning of a field, did no better than predicting no change, and those with a gap of over 6 eV were about 1.2 eV off. The work and the dipole are unchecked. About a fifth of the library was added after this comparison: most of its magnets, ordered alloys and semimetals, every crystal of over 24 atoms, and those with Pr, Nd or a noble gas.", "properties": {"valence offset": {"bar": "missed, with a mean error in a change of 0.92 eV, against a bar of 0.35 and 1.76 for predicting no change", "least_change_taken_as_resolved": "0.95 eV"}, "conduction offset": {"bar": "missed, with a mean error in a change of 0.70 eV, against a bar of 0.35 and 1.42 for predicting no change", "least_change_taken_as_resolved": "0.95 eV"}}}, "warnings": ["Nothing tests how far the two crystals would react in time, or whether this interface could be grown. Other faces, endings or oxygen contents can give very different values."], "caution": "Some of these results are doubtful; see the notes after them.", "substrate": {"formula": "Ca3BN3", "space_group": "P4/mmm", "lattice_lengths_A": [3.545, 3.545, 8.099], "face": "(110)", "cells_in_the_ending": 1, "outer_planes_before_relaxing": "Ca₃BN₃, Ca₃BN₃ at 2.5 Å", "on_the_relaxed_bare_face": "each element's outermost atom lies at a depth of 0.0 Å for Ca, 0.0 Å for B and 0.1 Å for N", "hse06_gap_eV": 1.29, "r2scan_rvv10_gap_without_spin_orbit_coupling_eV": 0.79, "spin_orbit_coupling_included": false, "bare_ionisation_energy_eV": 2.98, "bare_electron_affinity_eV": 1.69}, "film": {"formula": "Si2N2O", "space_group": "Cmc2_1", "lattice_lengths_A": [8.874, 5.489, 4.849], "face": "(110)", "cells_in_the_ending": 1, "outer_planes_before_relaxing": "SiN, O at 0.6 Å, N at 1.2 Å, Si₂ at 1.6 Å", "on_the_relaxed_bare_face": "each element's outermost atom lies at a depth of 0.0 Å for N, 0.4 Å for Si and 0.5 Å for O", "note": "The lattice lengths are the unstrained crystal's, and the bare levels the strained film's.", "hse06_gap_eV": 6.65, "r2scan_rvv10_gap_without_spin_orbit_coupling_eV": 5.54, "spin_orbit_coupling_included": false, "bare_ionisation_energy_eV": 8.01, "bare_electron_affinity_eV": 1.36}, "fit": "3 cells of Si₂N₂O(110) on 2 of Ca₃BN₃(110), with [001] along [1-10], in 81.2 Å² and 246 atoms; the film is strained by +3.5% and +3.4% in the plane and −2.3% along its normal", "values": {"valence_offset_eV": -2.75, "conduction_offset_eV": 2.61, "work_of_separation_J_per_m2": 2.04, "shortest_distance_across_A": 1.72, "interface_dipole_eV": 2.28, "alignment": "straddling (type I), with the lower conduction edge in Ca₃BN₃ and the higher valence edge in Ca₃BN₃"}, "standard_errors": {}, "definitions": {"valence_offset_eV": "The film's valence edge less the substrate's.", "conduction_offset_eV": "The film's conduction edge less the substrate's.", "work_of_separation_J_per_m2": "The energy to part the interface into two relaxed slabs, with the film still strained.", "shortest_distance_across_A": "The shortest distance between an atom of the substrate and one of the film.", "interface_dipole_eV": "How far joining raises the film's levels against the substrate's, from where a common vacuum level puts them."}, "search": ["the learned potential PET-MAD, with D3's dispersion, relaxed 32 placings, and has a work of separation of 2.05 J/m² for this one", "Ca₃BN₃ ends, before relaxing and in one cell of its face, in Ca₃BN₃, Ca₃BN₃ at 2.5 Å", "Si₂N₂O ends, before relaxing and in one cell of its face, in SiN, O at 0.6 Å, N at 1.2 Å, Si₂ at 1.6 Å"], "other_endings": [], "bonding": "shortest distance across 1.72 Å (Si–N, the film's atom first); contacts within 1.17 times their covalent radii and 0.7 Å of both atoms' shortest: Si–N 3.7 per nm² at 1.72–1.80 Å, N–Ca 6.2 per nm² at 2.31–2.81 Å, O–Ca 3.7 per nm² at 2.37–2.71 Å, Si–Ca 1.2 per nm² at 3.05 Å", "structure": {"cell_A": [[5.013, 0.0, 0.0], [0.0, 16.198, 0.0], [0.0, 0.0, 51.84]], "symbols": "Ca Ca Ca B N N N Ca Ca Ca B N N N Ca Ca Ca B N N N Ca Ca Ca B N N N Ca Ca Ca B N N N Ca Ca Ca B N N N Ca Ca Ca B N N N Ca Ca Ca B N N N Ca Ca Ca B N N N Ca Ca Ca B N N N Ca Ca Ca B N N N Ca Ca Ca B N N N Ca Ca Ca B N N N Ca Ca Ca B N N N Ca Ca Ca B N N N Ca Ca Ca B N N N Ca Ca Ca B N N N Ca Ca Ca B N N N N Si O N Si Si N O Si N N Si O N Si Si N O Si N N Si O N Si Si N O Si N N Si O N Si Si N O Si N N Si O N Si Si N O Si N N Si O N Si Si N O Si N N Si O N Si Si N O Si N N Si O N Si Si N O Si N N Si O N Si Si N O Si N N Si O N Si Si N O Si N N Si O N Si Si N O Si N N Si O N Si Si N O Si N", "substrate_atoms": 126, "positions_from_the_learned_potential_A": [[0.0, 16.2, 6.64], [2.51, 2.19, 6.51], [2.51, 5.9, 6.51], [5.01, 4.04, 6.52], [2.5, 16.19, 6.62], [5.01, 2.69, 6.56], [0.0, 5.39, 6.57], [2.51, 16.19, 9.07], [0.0, 2.27, 9.02], [0.0, 5.83, 9.02], [2.51, 4.05, 9.02], [0.0, 16.2, 9.03], [2.5, 2.71, 9.03], [2.51, 5.39, 9.03], [0.0, 0.0, 11.53], [2.51, 2.25, 11.53], [2.51, 5.85, 11.53], [0.0, 4.05, 11.53], [2.51, 0.0, 11.53], [0.0, 2.7, 11.53], [0.0, 5.4, 11.53], [2.51, 0.0, 14.04], [0.0, 2.25, 14.04], [0.0, 5.85, 14.04], [2.51, 4.05, 14.04], [0.0, 0.0, 14.04], [2.51, 2.7, 14.04], [2.51, 5.4, 14.04], [0.0, 0.0, 16.54], [2.51, 2.25, 16.54], [2.51, 5.85, 16.54], [0.0, 4.05, 16.54], [2.51, 0.0, 16.54], [0.0, 2.7, 16.54], [0.0, 5.4, 16.54], [2.51, 0.0, 19.05], [0.0, 2.25, 19.05], [0.0, 5.85, 19.05], [2.51, 4.05, 19.05], [0.0, 0.0, 19.05], [2.51, 2.7, 19.05], [2.51, 5.4, 19.05], [0.0, 0.0, 21.56], [2.51, 2.25, 21.56], [2.51, 5.85, 21.56], [0.0, 4.05, 21.56], [2.51, 0.0, 21.56], [0.0, 2.7, 21.56], [0.0, 5.4, 21.56], [2.33, 16.19, 23.92], [4.91, 2.27, 24.08], [0.16, 5.84, 24.06], [2.52, 3.97, 24.08], [4.82, 16.19, 24.04], [2.37, 2.64, 24.0], [2.67, 5.32, 24.1], [4.46, 16.15, 26.32], [2.21, 2.27, 27.39], [2.84, 5.89, 26.62], [0.05, 3.97, 26.64], [1.56, 0.03, 27.16], [4.67, 2.74, 26.45], [0.53, 5.25, 26.88], [0.0, 8.1, 6.64], [2.51, 10.29, 6.51], [2.51, 14.0, 6.51], [5.01, 12.14, 6.52], [2.5, 8.09, 6.62], [5.01, 10.79, 6.56], [0.0, 13.49, 6.57], [2.51, 8.1, 9.07], [0.0, 10.37, 9.02], [0.0, 13.92, 9.02], [2.51, 12.15, 9.02], [0.0, 8.1, 9.03], [2.5, 10.8, 9.03], [2.51, 13.49, 9.03], [0.0, 8.1, 11.53], [2.51, 10.35, 11.53], [2.51, 13.95, 11.53], [0.0, 12.15, 11.53], [2.51, 8.1, 11.53], [0.0, 10.8, 11.53], [0.0, 13.49, 11.53], [2.51, 8.1, 14.04], [0.0, 10.35, 14.04], [0.0, 13.95, 14.04], [2.51, 12.15, 14.04], [0.0, 8.1, 14.04], [2.51, 10.8, 14.04], [2.51, 13.49, 14.04], [0.0, 8.1, 16.54], [2.51, 10.35, 16.54], [2.51, 13.95, 16.54], [0.0, 12.15, 16.54], [2.51, 8.1, 16.54], [0.0, 10.8, 16.54], [0.0, 13.49, 16.54], [2.51, 8.1, 19.05], [0.0, 10.35, 19.05], [0.0, 13.95, 19.05], [2.51, 12.15, 19.05], [0.0, 8.1, 19.05], [2.51, 10.8, 19.05], [2.51, 13.49, 19.05], [0.0, 8.1, 21.56], [2.51, 10.35, 21.56], [2.51, 13.95, 21.56], [0.0, 12.15, 21.56], [2.51, 8.1, 21.56], [0.0, 10.8, 21.56], [0.0, 13.49, 21.56], [2.67, 8.1, 24.06], [0.16, 10.37, 24.05], [4.91, 13.91, 24.04], [2.52, 12.22, 24.06], [0.18, 8.1, 24.11], [2.68, 10.87, 24.08], [2.36, 13.55, 23.97], [0.35, 8.11, 26.61], [2.88, 10.31, 26.61], [2.34, 13.96, 27.44], [0.08, 12.26, 26.59], [2.81, 8.1, 26.37], [0.59, 11.01, 26.89], [4.6, 13.45, 26.38], [1.3, 4.05, 45.33], [2.79, 3.66, 44.89], [3.32, 2.15, 44.78], [3.8, 4.87, 44.26], [0.51, 4.61, 43.98], [2.98, 0.92, 43.71], [1.27, 6.11, 43.4], [0.6, 3.42, 42.81], [0.47, 1.86, 42.35], [3.79, 1.42, 42.26], [1.28, 1.74, 40.82], [2.97, 1.33, 40.73], [3.17, 5.19, 40.2], [3.77, 2.49, 39.7], [0.47, 2.23, 39.37], [2.97, 3.95, 39.16], [1.26, 3.69, 38.83], [0.66, 0.98, 38.33], [0.47, 4.85, 37.79], [3.79, 4.43, 37.7], [1.28, 4.73, 36.27], [2.97, 4.32, 36.18], [3.17, 2.78, 35.64], [3.77, 5.48, 35.14], [0.47, 5.22, 34.81], [2.97, 1.53, 34.59], [1.26, 1.28, 34.27], [0.66, 3.97, 33.77], [0.45, 2.44, 33.25], [3.77, 2.04, 33.14], [1.25, 2.35, 31.72], [2.95, 1.9, 31.63], [2.99, 5.72, 31.2], [3.7, 3.03, 30.53], [0.42, 2.82, 30.27], [2.86, 4.55, 30.05], [1.16, 4.26, 29.62], [0.89, 1.6, 29.25], [0.21, 5.41, 28.65], [3.6, 5.07, 28.67], [1.3, 14.85, 45.33], [2.79, 14.46, 44.89], [3.32, 12.95, 44.78], [3.8, 15.67, 44.26], [0.51, 15.41, 43.98], [2.98, 11.72, 43.71], [1.27, 0.71, 43.4], [0.6, 14.22, 42.81], [0.47, 12.66, 42.35], [3.79, 12.22, 42.26], [1.28, 12.53, 40.82], [2.97, 12.13, 40.73], [3.17, 15.99, 40.2], [3.77, 13.29, 39.7], [0.47, 13.03, 39.37], [2.97, 14.74, 39.16], [1.26, 14.49, 38.83], [0.66, 11.78, 38.33], [0.47, 15.65, 37.79], [3.79, 15.23, 37.7], [1.28, 15.53, 36.27], [2.97, 15.12, 36.18], [3.17, 13.58, 35.64], [3.77, 0.08, 35.14], [0.47, 16.02, 34.81], [2.97, 12.33, 34.59], [1.26, 12.08, 34.27], [0.66, 14.77, 33.77], [0.49, 13.24, 33.24], [3.83, 12.81, 33.16], [1.36, 13.15, 31.74], [3.03, 12.66, 31.64], [3.19, 0.35, 31.15], [3.92, 13.8, 30.59], [0.62, 13.62, 30.28], [3.23, 15.34, 30.04], [1.55, 14.97, 29.66], [0.91, 12.42, 29.16], [0.76, 16.2, 28.68], [4.11, 15.78, 28.67], [1.3, 9.45, 45.33], [2.79, 9.06, 44.89], [3.32, 7.55, 44.78], [3.8, 10.27, 44.26], [0.51, 10.01, 43.98], [2.98, 6.32, 43.71], [1.27, 11.5, 43.4], [0.6, 8.82, 42.81], [0.47, 7.26, 42.35], [3.79, 6.82, 42.26], [1.28, 7.14, 40.82], [2.97, 6.73, 40.73], [3.17, 10.59, 40.2], [3.77, 7.89, 39.7], [0.47, 7.63, 39.37], [2.97, 9.34, 39.16], [1.26, 9.09, 38.83], [0.66, 6.38, 38.33], [0.47, 10.25, 37.79], [3.79, 9.83, 37.7], [1.28, 10.13, 36.27], [2.97, 9.72, 36.18], [3.17, 8.18, 35.64], [3.77, 10.88, 35.14], [0.47, 10.62, 34.81], [2.97, 6.93, 34.59], [1.26, 6.68, 34.27], [0.66, 9.37, 33.77], [0.45, 7.84, 33.21], [3.77, 7.43, 33.12], [1.23, 7.76, 31.65], [2.92, 7.31, 31.6], [3.01, 11.08, 31.24], [3.71, 8.44, 30.52], [0.41, 8.23, 30.18], [2.91, 9.96, 30.02], [1.21, 9.66, 29.54], [0.6, 7.0, 29.03], [0.33, 10.91, 28.68], [3.71, 10.64, 28.74]], "relaxed_positions_A": [[0.0, 16.2, 6.64], [2.51, 2.19, 6.51], [2.51, 5.9, 6.51], [5.01, 4.04, 6.52], [2.5, 16.19, 6.62], [5.01, 2.69, 6.56], [0.0, 5.39, 6.57], [2.51, 16.19, 9.07], [0.0, 2.27, 9.02], [0.0, 5.83, 9.02], [2.51, 4.05, 9.02], [0.0, 16.2, 9.03], [2.5, 2.71, 9.03], [2.51, 5.39, 9.03], [0.0, 0.0, 11.53], [2.51, 2.25, 11.53], [2.51, 5.85, 11.53], [0.0, 4.05, 11.53], [2.51, 0.0, 11.53], [0.0, 2.7, 11.53], [0.0, 5.4, 11.53], [2.51, 0.0, 14.04], [0.0, 2.25, 14.04], [0.0, 5.85, 14.04], [2.51, 4.05, 14.04], [0.0, 0.0, 14.04], [2.51, 2.7, 14.04], [2.51, 5.4, 14.04], [0.0, 0.0, 16.54], [2.51, 2.25, 16.54], [2.51, 5.85, 16.54], [0.0, 4.05, 16.54], [2.51, 0.0, 16.54], [0.0, 2.7, 16.54], [0.0, 5.4, 16.54], [2.51, 0.0, 19.05], [0.0, 2.25, 19.05], [0.0, 5.85, 19.05], [2.51, 4.05, 19.05], [0.0, 0.0, 19.05], [2.51, 2.7, 19.05], [2.51, 5.4, 19.05], [0.0, 0.0, 21.56], [2.51, 2.25, 21.56], [2.51, 5.85, 21.56], [0.0, 4.05, 21.56], [2.51, 0.0, 21.56], [0.0, 2.7, 21.56], [0.0, 5.4, 21.56], [2.33, 16.19, 23.92], [4.91, 2.28, 24.08], [0.16, 5.85, 24.06], [2.52, 3.98, 24.07], [4.83, 16.19, 24.04], [2.38, 2.64, 23.98], [2.67, 5.32, 24.11], [4.47, 16.15, 26.32], [2.23, 2.27, 27.44], [2.83, 5.89, 26.63], [0.05, 3.97, 26.65], [1.56, 0.04, 27.18], [4.68, 2.73, 26.45], [0.53, 5.25, 26.9], [0.0, 8.1, 6.64], [2.51, 10.29, 6.51], [2.51, 14.0, 6.51], [5.01, 12.14, 6.52], [2.5, 8.09, 6.62], [5.01, 10.79, 6.56], [0.0, 13.49, 6.57], [2.51, 8.1, 9.07], [0.0, 10.37, 9.02], [0.0, 13.92, 9.02], [2.51, 12.15, 9.02], [0.0, 8.1, 9.03], [2.5, 10.8, 9.03], [2.51, 13.49, 9.03], [0.0, 8.1, 11.53], [2.51, 10.35, 11.53], [2.51, 13.95, 11.53], [0.0, 12.15, 11.53], [2.51, 8.1, 11.53], [0.0, 10.8, 11.53], [0.0, 13.49, 11.53], [2.51, 8.1, 14.04], [0.0, 10.35, 14.04], [0.0, 13.95, 14.04], [2.51, 12.15, 14.04], [0.0, 8.1, 14.04], [2.51, 10.8, 14.04], [2.51, 13.49, 14.04], [0.0, 8.1, 16.54], [2.51, 10.35, 16.54], [2.51, 13.95, 16.54], [0.0, 12.15, 16.54], [2.51, 8.1, 16.54], [0.0, 10.8, 16.54], [0.0, 13.49, 16.54], [2.51, 8.1, 19.05], [0.0, 10.35, 19.05], [0.0, 13.95, 19.05], [2.51, 12.15, 19.05], [0.0, 8.1, 19.05], [2.51, 10.8, 19.05], [2.51, 13.49, 19.05], [0.0, 8.1, 21.56], [2.51, 10.35, 21.56], [2.51, 13.95, 21.56], [0.0, 12.15, 21.56], [2.51, 8.1, 21.56], [0.0, 10.8, 21.56], [0.0, 13.49, 21.56], [2.67, 8.1, 24.08], [0.17, 10.35, 24.06], [4.91, 13.91, 24.04], [2.52, 12.21, 24.05], [0.17, 8.1, 24.1], [2.68, 10.87, 24.09], [2.36, 13.54, 23.95], [0.33, 8.1, 26.61], [2.87, 10.3, 26.63], [2.34, 13.97, 27.47], [0.07, 12.27, 26.6], [2.77, 8.09, 26.4], [0.59, 11.02, 26.9], [4.6, 13.46, 26.38], [1.3, 4.05, 45.35], [2.79, 3.66, 44.9], [3.31, 2.15, 44.79], [3.8, 4.87, 44.28], [0.5, 4.61, 43.99], [2.98, 0.92, 43.72], [1.27, 6.11, 43.42], [0.6, 3.42, 42.83], [0.46, 1.86, 42.36], [3.78, 1.42, 42.28], [1.28, 1.74, 40.84], [2.97, 1.33, 40.75], [3.17, 5.19, 40.22], [3.77, 2.49, 39.71], [0.46, 2.23, 39.39], [2.97, 3.95, 39.17], [1.26, 3.69, 38.85], [0.66, 0.98, 38.35], [0.46, 4.85, 37.81], [3.78, 4.43, 37.72], [1.28, 4.73, 36.28], [2.97, 4.32, 36.19], [3.17, 2.78, 35.65], [3.77, 5.48, 35.15], [0.46, 5.22, 34.83], [2.97, 1.53, 34.61], [1.26, 1.28, 34.28], [0.66, 3.97, 33.78], [0.45, 2.44, 33.26], [3.77, 2.04, 33.16], [1.25, 2.35, 31.73], [2.94, 1.89, 31.64], [2.99, 5.71, 31.22], [3.7, 3.02, 30.54], [0.42, 2.82, 30.29], [2.86, 4.55, 30.06], [1.16, 4.26, 29.64], [0.88, 1.6, 29.27], [0.21, 5.41, 28.67], [3.6, 5.06, 28.68], [1.3, 14.85, 45.35], [2.79, 14.46, 44.9], [3.31, 12.95, 44.79], [3.8, 15.67, 44.28], [0.5, 15.41, 43.99], [2.98, 11.72, 43.72], [1.27, 0.71, 43.42], [0.6, 14.22, 42.83], [0.46, 12.66, 42.36], [3.78, 12.22, 42.28], [1.28, 12.54, 40.84], [2.97, 12.13, 40.75], [3.17, 15.99, 40.22], [3.77, 13.29, 39.71], [0.46, 13.03, 39.39], [2.97, 14.74, 39.17], [1.26, 14.49, 38.85], [0.66, 11.78, 38.35], [0.46, 15.65, 37.81], [3.78, 15.23, 37.72], [1.28, 15.53, 36.28], [2.97, 15.12, 36.19], [3.17, 13.58, 35.65], [3.77, 0.08, 35.15], [0.46, 16.02, 34.83], [2.97, 12.33, 34.61], [1.26, 12.08, 34.28], [0.66, 14.77, 33.78], [0.49, 13.24, 33.25], [3.82, 12.81, 33.17], [1.36, 13.15, 31.76], [3.03, 12.66, 31.66], [3.18, 0.35, 31.17], [3.91, 13.8, 30.6], [0.61, 13.62, 30.29], [3.23, 15.34, 30.05], [1.54, 14.97, 29.67], [0.9, 12.42, 29.17], [0.75, 16.2, 28.69], [4.11, 15.78, 28.68], [1.3, 9.45, 45.35], [2.79, 9.06, 44.9], [3.31, 7.55, 44.79], [3.8, 10.27, 44.28], [0.5, 10.01, 43.99], [2.98, 6.32, 43.72], [1.27, 11.51, 43.42], [0.6, 8.82, 42.83], [0.46, 7.26, 42.36], [3.78, 6.82, 42.28], [1.28, 7.14, 40.84], [2.97, 6.73, 40.75], [3.17, 10.59, 40.22], [3.77, 7.89, 39.71], [0.46, 7.63, 39.39], [2.97, 9.34, 39.17], [1.26, 9.09, 38.85], [0.66, 6.38, 38.35], [0.46, 10.25, 37.81], [3.78, 9.83, 37.72], [1.28, 10.13, 36.28], [2.97, 9.72, 36.19], [3.17, 8.18, 35.65], [3.77, 10.88, 35.15], [0.46, 10.62, 34.83], [2.97, 6.93, 34.61], [1.26, 6.68, 34.28], [0.66, 9.37, 33.78], [0.44, 7.84, 33.22], [3.76, 7.43, 33.14], [1.22, 7.76, 31.66], [2.92, 7.31, 31.61], [3.01, 11.08, 31.25], [3.71, 8.44, 30.53], [0.4, 8.23, 30.19], [2.91, 9.96, 30.04], [1.21, 9.66, 29.55], [0.6, 6.99, 29.05], [0.32, 10.92, 28.68], [3.7, 10.65, 28.75]], "largest_force_eV_per_A": 0.055}, "notes_on_the_results": {"warnings": ["The crystals have begun to react or mix, and the values include that. These atoms have lost at least half of their shortest bonds to their own crystal, and are bonded to the other: 1 Ca of Ca₃BN₃ (from N to N)."]}, "run_times": ["structure search with the learned potential PET-MAD and D3 (246 atoms): 587 s on 16 vCPUs (Intel Xeon).", "r²SCAN+rVV10 potentials and edges of a bulk crystal in our DFT code, 2 runs (7 to 10 atoms): 4 to 12 s each on 16 vCPUs (AMD EPYC).", "HSE06 band edges of a bulk crystal in our DFT code, 2 runs (7 to 10 atoms): 7 to 16 s each on 16 vCPUs (AMD EPYC, Intel Xeon).", "r²SCAN+rVV10 relaxation of a slab in our DFT code, 3 runs (120 to 246 atoms): 141 to 502 s each on 16 vCPUs (AMD EPYC, Intel Xeon).", "r²SCAN+rVV10 single point of a slab in our DFT code, 3 runs (120 to 246 atoms): 42 to 232 s each on 16 vCPUs (AMD EPYC)."]}